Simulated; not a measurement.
{"formula": "Ca2YRuO6", "space_group": "Pc", "property": "effective masses", "method": {"name": "r²SCAN without spin–orbit coupling or phonons, as the bare bands' conductivity masses, averaged over each edge's carriers at 300 K", "program": "The DFT code and BoltzTraP2 26.3.1"}, "notes": ["A carrier's mass is the harmonic mean over directions.", "The distance to the next band is the least at one k-point, among the states within 0.1 eV of the edge.", "The moments are held in their order, which a real crystal may have lost at 300 K. Another order, even of nearly the same energy, can halve or double a heavy mass.", "The remaining notes are on the crystal's structure and ground state.", "r²SCAN can choose the wrong magnetic order, or give one to a crystal that really has none."], "caution": "Some of these results are doubtful; see the notes after them.", "values": {"electron_mass_mₑ": 8.5, "electron_masses_by_direction_mₑ": {"along a": 6.4, "along b": 7.6, "normal to the ab plane": 16}, "electron_density_of_states_mass_mₑ": 9.1, "effective_density_of_conduction_states_at_300_K_per_cm3": 6.9e+20, "distance_to_the_next_conduction_band_of_its_spin_eV": 0.0, "hole_mass_mₑ": 12, "hole_masses_by_direction_mₑ": {"at 16° from c": 7.3, "at 16° from the normal to the bc plane": 13, "along b": 22}, "hole_density_of_states_mass_mₑ": 11, "effective_density_of_valence_states_at_300_K_per_cm3": 9.1e+20, "distance_to_the_next_valence_band_of_its_spin_eV": 0.0}, "structure": {"cell": {"a": 5.469, "b": 5.807, "c": 9.655, "beta": 124.6}, "sites": [["Ca", "2a", 0, 0.1899, 0], ["Ca", "2a", 0.2642, 0.2419, 0.746], ["Y", "2a", 0.5301, 0.318, 0.4901], ["Ru", "2a", 0.7632, 0.2495, 0.2459], ["O", "2a", 0.1267, 0.1922, 0.4729], ["O", "2a", 0.4179, 0.3137, 0.0184], ["O", "2a", 0.5272, 0.0804, 0.3049], ["O", "2a", 0.662, 0.4758, 0.8226], ["O", "2a", 0.8441, 0.0392, 0.6699], ["O", "2a", 0.9942, 0.4343, 0.1924]], "relaxed_in": "r²SCAN", "starting_structure": "a guess, made by putting other elements into another crystal's structure, and relaxing or resizing it with learned potentials"}, "ground_state": {"method": "r²SCAN", "program": "dft", "energy_above_hull_meV_per_atom": 13, "magnetic_order": "antiferromagnetic"}, "notes_on_the_results": {"notes": ["The gap of these bands, 1.57 eV, is well under HSE06's, 2.89, so their edges may be other states than the real ones, or have other shapes.", "The magnetic cell is twice as large as the crystal's primitive cell. That folds the bands, so the next band can be the same one, brought from another wavevector.", "The remaining notes are on the crystal's structure and ground state.", "Without a U, the gap in r²SCAN of a compound with moments on an open d shell can be several times too narrow.", "The ground state leaves out spin–orbit coupling, which is strong on Ru, and can change or remove the moments, and with them the order and any gap."], "on_the_method": {"known_error": "We have no test on magnets or on bands as narrow as its electrons' and holes', whose masses depend strongly on the functional, and whose real carriers often hop as small polarons."}}, "run_times": {"this_property": ["r²SCAN single point with band energies, 8 runs (40 atoms, 75 k-points, spin-polarised): from 45 s (bands at 2 k-points) to 4.9 min (bands at 160 k-points) on 16 vCPUs (AMD EPYC), summing to 25 min.", "BoltzTraP2, band interpolation and Boltzmann transport (40 atoms, 24 bands, 287 irreducible k-points): 9 s on 4 vCPUs (AMD EPYC).", "Together these used 6.6 vCPU-hours."]}}